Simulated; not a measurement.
{"property": "local vibrational modes of a defect", "host": "α-Al₂O₃", "formula": "Al2O3", "defect": "P on a site of O", "symbol": "P_O", "charge": "+1", "space_group_of_the_host": "R-3c", "series": ["Local modes of an atom on a site of O in α-Al₂O₃", "Local modes of P_O in α-Al₂O₃, by charge", "Local modes of P_O(+1) across hosts"], "method": "Every value is calculated by DFT, and not measured, in the plane-wave PAW program VASP 6.6.1, and is in the meta-GGA r²SCAN unless it's under another method's name. The cell has 80 sites, on the lattice of r²SCAN in our DFT code, with one mean-value k-point, a cutoff of 500 eV and the PAW files Al, O_GW_new and P_GW. Its charge has a uniform background, and its forces no correction for that. Each run began with a rough one in PBEsol, from neutral atoms, whose mismatch in charge can set off a BRMIX warning there. The form and spin that it starts from were the lowest at this charge in HSE06, in a search of many sites, shapes and spins in our DFT code, in which this charge is stable for some Fermi levels. That leaves out states whose carrier spreads into the host's bands. Such a search misses a lower form in about 4% of cases. r²SCAN relaxed that start, and moved the light atom (P#1) by ±0.02 Å along three axes. The other force constants began as the perfect supercell's in r²SCAN, with guessed springs for new bonds. Those that a local mode needs were then calculated, by further moves along it, until at least 95% of it lay along calculated moves. That analysis is by our own code. To compare methods, the screened hybrid HSE06 and the GGAs PBEsol and RPBE were each set to relax the defect in that cell, and to move one light atom there along its stiffest axis. All keep that one lattice. Each method's own would change its values. There is no dispersion term, spin–orbit coupling, temperature or zero-point expansion of the lattice.", "lab_check": "For modes of heavier atoms, r²SCAN passed a check against 45 measured lines in semiconductors, with none in an oxide. It found no mode for one. Its harmonic values of the rest were 2.0% off on average and 9% at worst, and its changes between defects in one host were 8% off, with the right sign in 269 of the 270 that were over 3%. HSE06 was about 2% off, and PBEsol and RPBE 3 to 4% too low. Over both H and heavier atoms, 45 isotope shifts were 4.6% off. Most of the measured lines were read in abstracts, reviews and tables, and no mode in a gap of the host's bands was among them.", "known_error": "In 95 defects in oxides, nitrides and other crystals with wide gaps, a cell of about twice this size changed local modes by 0.5% on average and 2.6% at most, but for one that relaxed otherwise. A 2×2×2 k-mesh changed those of about 120 defects by 0.2% on average and 3% at most. Harder PAW files at 950 eV changed 115 defects' modes by 0.5% on average and 7% at most. Moving every atom changed three defects' by at most 0.2%. A mode near a band's edge can count as local in one cell and not in another, and one can be missed if it's weakly localised, above all in a gap, or if it lies mostly on a displaced neighbour. Under 1,000 cm⁻¹ HSE06's values, which come from its forces, are now and then rough. ", "definitions": "A local mode here lies outside the perfect crystal's phonon bands (over 1% above their top, or in a gap and 2.5% clear of them), and has at least 30% of its kinetic energy on the light atoms and their neighbours. The defect's other atoms may have modes of their own, which are given apart, and only where they were calculated and lie over 2% above the bands. The point group is that of the atoms within about 3 Å of the defect, to 0.05 Å. Modes that it makes degenerate are given as one, at their mean, since the cell's shape and its k-points can split them, and can lower the point group too. Wavenumbers are harmonic unless they're called anharmonic, and are for each element's commonest isotope. Whether a mode shows in infrared absorption or Raman scattering isn't calculated. A light atom's force constants and own wavenumbers are with every other atom held, along its three principal axes, and aren't lines of a spectrum. Its quartiles are those of the wavenumbers among which its kinetic energy along that axis is shared once all atoms move. Inside the host's bands these are rough, since they rest mostly on the perfect crystal's force constants, and are no sharp lines. A small v is a vacancy.", "structure_in_r²SCAN": {"shape": "One P lies 0.39 Å from a 4-fold site of O, with 1 O at 1.85 Å and 4 Al at 2.12 to 2.34 Å. Of the host's other atoms, these have drawn apart: O–Al from 1.97 to 2.69 Å.", "point_group": "C1", "atoms_Å": {"P#1": "0.000 0.000 0.000", "O#2": "-0.491 1.015 -1.463", "Al#3": "-1.697 -0.138 1.257", "Al#4": "1.122 -1.716 -0.705", "Al#5": "1.367 1.292 -1.127"}, "largest_force_left_eV/Å": 0.007}, "electrons_in_r²SCAN": {"net_spin_μB": 0, "least_gap_within_one_spin_at_the_k_point_eV": 3.15, "energies_of_other_net_spins_above_it_unrelaxed_eV": {"2 μB": 2.56}}, "top_of_the_host's_phonon_bands_in_r²SCAN": "877 cm⁻¹, from the force constants of a perfect cell of 190 sites. Those lack the long-range field of the longest longitudinal optical waves, which may lie higher, or in a gap. Without that field a gap among the optical bands can also close, and a mode in it then isn't listed.", "local_modes": "In r²SCAN none was found about P#1, whose motion is shared among the host's own modes, or only weakly localised.", "light_atoms_in_r²SCAN": [{"atom": "P#1", "neighbours_Å": {"O#2": 1.847, "Al#3": 2.117, "Al#4": 2.168, "Al#5": 2.193}, "principal_axes": [{"axis": "-0.78 0.04 0.62", "force_constant_eV/Å²": 41.0, "own_wavenumber_cm⁻¹": 600, "quartiles_cm⁻¹": [320, 710, 740]}, {"axis": "0.13 0.99 0.09", "force_constant_eV/Å²": 27.5, "own_wavenumber_cm⁻¹": 492, "quartiles_cm⁻¹": [300, 440, 640]}, {"axis": "-0.61 0.15 -0.78", "force_constant_eV/Å²": 14.0, "own_wavenumber_cm⁻¹": 351, "quartiles_cm⁻¹": [210, 270, 380]}]}], "own_wavenumber_of_P#1_along_its_stiffest_axis": {"by_method_cm⁻¹": {"r²SCAN": 600, "HSE06": 596, "PBEsol": 588, "RPBE": 594}, "methods'_range_as_%_of_their_mean": 2.0}, "bonds_by_method_Å": {"P#1–O#2": {"r²SCAN": 1.847, "HSE06": 1.821, "PBEsol": 1.857, "RPBE": 1.874}}, "host_crystal": {"primitive_cell_Å": ["-4.7596 0.0000 0.0000", "2.3798 -4.1219 0.0000", "-2.3798 1.3740 4.3321"], "supercell_matrices": {"80 sites": [[-2, -2, 0], [-2, 0, 0], [0, 0, -2]]}}, "run_times": ["r²SCAN relaxation, force constants and local modes, in VASP, in the small cell (80 atoms): 1,122 s on 16 vCPUs (AMD EPYC).", "HSE06 relaxation and displacements, in VASP, in the small cell (80 atoms): 1,180 s on 16 vCPUs (AMD EPYC).", "PBEsol relaxation and displacements, in VASP, in the small cell (80 atoms): 116 s on 16 vCPUs (AMD EPYC).", "RPBE relaxation and displacements, in VASP, in the small cell (80 atoms): 269 s on 16 vCPUs (AMD EPYC).", "r²SCAN single point at another spin, in VASP, in the small cell (80 atoms): 116 s on 16 vCPUs (AMD EPYC)."]}